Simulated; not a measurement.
{"film": "amorphous In–W oxide (In:W = 14:1)", "defect": "an oxygen vacancy", "series": "Oxygen vacancies in amorphous In–W oxide (In:W = 14:1), from site to site", "method": "Plane-wave PAW DFT in our DFT code, at the one k-point (¼, ¼, ¼) and at the film's own fixed lattice. r²SCAN found the structures, with the middle of a smooth cutoff at 330 eV in the searches and then at 540 eV. HSE06, DD-PBE0 and HISS are single points at those structures, at 510 eV. DD-PBE0 has 1/ε∞ = 0.24 of exact exchange, by the film's calculated ε∞, and HISS is a double range-separated hybrid. An even number of electrons was relaxed without spin, and then tested for a lower magnetic state in r²SCAN, but in the hybrids' single points only at saddles with a narrow gap, and where W has about a fifth or more of r²SCAN's highest filled level. \"HSE06, relaxed\" is no single point, but has each structure converged again in HSE06. At each charge DFT relaxed starting structures about the site, and for a full shell that stayed there a learned potential proposed more. The lowest form at the site was taken, which needn't be the lowest in the cell. Where hops were searched, it then settled, step by step, into any lower minimum that it reaches with its electrons kept, either over less than 0.2 eV or, if that minimum is no hop away, by a way no higher than its lowest hop. Values are for the settled form unless they say otherwise. No search was made for single electrons on one or two W ions, which r²SCAN may not hold. A vacancy lies at that O site of the perfect film which is left over when all O are matched to those by the least movement, so it can move while trapped electrons stay on some of the same metals. An ionised one often settles at another site, and its main level then includes that move. Annealing, which wasn't done, would let an ionised one find lower sites and the glass close up further about it, and so raise its levels. Where no other start held two electrons, some moved metals or an O by 1 to 3 Å to make room for them, and how fast such a form arises is unknown. A hop moves an O or H by over 1.5 Å to another site, or changes what an H is bonded to. It keeps any trapped electrons at every minimum and saddle on its way, and in r²SCAN has a barrier back of at least 0.15 eV. Its barrier is r²SCAN's highest saddle over the start, with no zero-point energy or correction for images. Where it has several, those within 0.1 eV of that one were tested too, and some lower ones, as where its prefactor is large. Its rate adds the waiting time over any of them that lengthens the wait by a quarter or more in some method. An untested one may still be the slowest. A rate is along that one way, and counts no time in any minimum but the start. A hop's end may fall further. A single hop may be undone, so these aren't the activation energies of diffusion. Climbing-image nudged elastic bands (NEBs) ran towards the likeliest neighbouring minima. A saddle was sought at each hump, and any that converged was relaxed down both sides, until saddles, or NEBs with no hump, joined the two ends, or a few rounds had run. The lowest hops found are given, with each sort of end in turn. Rates are from harmonic transition-state theory with quantum modes and no thermal expansion, times Skodje and Truhlar's tunnelling factor for a parabolic barrier. A prefactor is one saddle's rate divided by exp(−barrier/kT), so it includes the zero-point energy, which the barrier leaves out. Every method's rate has r²SCAN's prefactor, in which any other mode within 15 cm⁻¹ of zero counts as 15. The modes are the whole cell's, at the lower cutoff. Structures and charges are r²SCAN's. A metal counts as bonded to O and to H within 2.65 and 2.45 Å for In and 2.55 and 2.25 Å for W. A bond to O is broken or made if it passes that by 0.15 Å on both sides. Coordinates are in Å from the O, the vacant site, the H or the middle of two H.", "film's_making": "The film is modelled by 6 cubic and periodic cells of 156 atoms, with no surface and no hydrogen of their own. They're fully oxidised (In at +3, W at +6), so no cation dopes them, and they have no carriers. A learned potential cooled each from a melt, at 30 K/ps from 1,900 to 700 K, at no pressure. Its cations began mixed at random, and cells so small can't show whether they would separate. 1 more of this film's cells was dropped for beginning to crystallise. r²SCAN relaxed the cells to zero pressure, though a cube keeps a shear stress, mostly of 1 to 2 GPa, and aged them: it put a vacancy (neutral, and +2) or a proton at each O, or a hydride beside each metal atom, relaxed, undid that and relaxed again, and kept forms that were over 0.04 eV lower with no O–O or metal–metal bond. A wider search can still find lower ones. A sputtered or ALD film isn't made so, and its structure may differ.", "known_errors": "A random sample of defects was repeated, across some tens of amorphous oxides of In or Sn with various other cations. At the same structures, 55 r²SCAN barriers differed in VASP by 0.04 eV (root mean square; 5% of their mean). Against the RPA at the same structures, 227 barriers differed by 14% of their mean in r²SCAN, 8% in HSE06, 7% in DD-PBE0 and 18% in HISS (root mean squares). On average r²SCAN's were 7% lower, and HISS's 7% higher. The following tests are of the same methods in amorphous In–Ga–Zn oxides, and not in this film. At 34 sites r²SCAN's search was repeated with twice the effort and another seed. Of their 50 lowest barriers, 37 stayed within 0.05 eV. The rest moved by a median of 24%, and three several-fold, mostly as the defect began in another form. At the full cutoff and with opposite finite differences, 12 hops' r²SCAN prefactors moved by 0.08 of a decade (root mean square; 20%), but the harmonic approximation itself wasn't tested. Converged again in cells eight times as large, in r²SCAN at the lower cutoff, 61 barriers moved by 0.10 eV (root mean square; 12% of their mean), and most where the defect rearranges the film widely. Nine more had saddles whose filled level lay over r²SCAN's conduction edge or within 0.3 eV of it, and at least four of those ionised. Even with their electrons kept at the defect, the nine fell by 25% on average (17% in HSE06 at those structures), and two by over 75%. ", "lab_check": "Nothing that this method gives for defects in this film has been checked against measurements. Against six measured amorphous oxides with Sn or Mg, HSE06's gaps were on average 31% too narrow, and HISS's and DD-PBE0's 12 and 15% off (root mean squares). What follows is of the same method in oxides of In, Ga and Zn alone. We found no measured barrier or rate that is known to be this defect's, so these values are unchecked. Models of films' anneals and transistors' drift that were built on like calculations have missed their tests against measurements.", "cell": {"atoms": "In56 W4 O96", "side_Å": 12.72, "film's_density_g/cm³": 7.04}, "site": "cell 6, site 130 (In3), an O that was chosen at random, apart from its cell's others", "charges": [{"charge": "+2", "start": {"vacant_O_site_in_the_perfect_film": {"its_metals_(and_how_many_O_each_has)": "In at 2.06 Å (5 O), In at 2.10 Å (6 O), In at 2.15 Å (6 O)", "Bader_charge_e": -1.27, "electron's_potential_energy_over_the_mean_at_O_eV": 0.2}}, "search": "15 relaxations at neighbouring places, 26 NEBs and 31 saddles", "hops": [{"hop": "the vacancy moves", "saddles_on_the_way": 2, "at_the_highest": "a rearrangement on the way", "film's_change": {"furthest_move": "O by 1.71 Å", "move_over_0.5_Å": "6 O and 2 In", "bonds_broken": "5 In–O", "bonds_made": "8 In–O"}, "saddle": {"its_unstable_mode_moves_most": "O", "moving_O's_metals": "In at 2.08 Å (6 O), In at 2.09 Å (6 O), In at 2.37 Å (7 O)", "atoms_within_3.5_Å_of_the_moving_O_xyz": "O 0.00 0.00 0.00; In -1.14 -0.37 1.70; In 1.33 -0.97 -1.29; In 0.05 1.79 -1.55; In 1.90 0.39 1.89; O -0.40 -0.19 -2.69; O 2.65 -0.77 0.40; O -0.26 2.79 0.31; O 2.17 1.28 -1.39; O -2.83 0.42 0.76; O 0.37 -2.91 -0.59; O 0.15 0.85 2.88; O -2.17 1.81 -1.54; In -2.96 -0.14 -1.32; O 0.56 -1.84 2.85", "imaginary_wavenumber_cm⁻¹": 73}, "end": {"metals_about_the_emptied_site": "In4"}, "end_over_the_start_eV": {"r²SCAN": -0.01, "HSE06": 0.01, "DD-PBE0": 0.01, "HISS": 0.0, "HSE06, relaxed": -0.01}, "barrier_eV": {"r²SCAN": 0.25, "HSE06": 0.25, "DD-PBE0": 0.25, "HISS": 0.22, "HSE06, relaxed": 0.24}, "barrier's_range_across_methods": {"eV": 0.03, "percent_of_their_mean": 13}, "zero-point_change_eV": -0.01, "other_saddles_that_slow_it": [{"over_r²SCAN's_highest_eV": {"r²SCAN": -0.04, "HSE06": -0.01, "DD-PBE0": -0.01, "HISS": 0.02}, "imaginary_wavenumber_cm⁻¹": 43, "zero-point_change_eV": -0.01, "prefactor_THz": {"100 °C": 11.0, "250 °C": 11.0, "400 °C": 10.0}}], "rates": {"100 °C": {"prefactor_THz": 8.7, "log10_of_the_rate_per_second": {"r²SCAN": 9.5, "HSE06": 9.4, "DD-PBE0": 9.3, "HISS": 9.5, "HSE06, relaxed": 9.4}, "range_in_decades": 0.2}, "250 °C": {"prefactor_THz": 8.8, "log10_of_the_rate_per_second": {"r²SCAN": 10.4, "HSE06": 10.3, "DD-PBE0": 10.3, "HISS": 10.4, "HSE06, relaxed": 10.4}, "range_in_decades": 0.1}, "400 °C": {"prefactor_THz": 8.8, "log10_of_the_rate_per_second": {"r²SCAN": 10.9, "HSE06": 10.8, "DD-PBE0": 10.8, "HISS": 10.9, "HSE06, relaxed": 10.9}, "range_in_decades": 0.1}}, "notes": ["Its rates count the other saddle given too, while the barrier and the prefactor beside them are those of r²SCAN's highest alone. A height over it is from single points at both saddles, as the search left them, with spin tested only at a narrow gap. Relaxed HSE06 takes HSE06's."]}, {"hop": "the vacancy moves", "saddles_on_the_way": 2, "at_the_highest": "a rearrangement on the way", "film's_change": {"furthest_move": "O by 2.32 Å", "move_over_0.5_Å": "2 O and 1 In", "bonds_broken": "3 In–O", "bonds_made": "3 In–O"}, "saddle": {"its_unstable_mode_moves_most": "O", "moving_O's_metals": "In at 2.08 Å (5 O), In at 2.12 Å (6 O), In at 2.47 Å (7 O)", "atoms_within_3.5_Å_of_the_moving_O_xyz": "O 0.00 0.00 0.00; In -1.58 1.13 0.74; In 1.68 -0.72 1.07; In -1.11 -2.08 0.74; O -2.71 -0.51 0.15; O 2.61 0.88 -0.16; In 1.34 2.43 -0.03; O 0.44 -1.88 2.22; O -0.69 -2.52 -1.51; O -0.27 2.81 1.13; O -1.16 -0.11 -2.92; O -1.26 0.65 2.86; In 0.53 -1.50 -2.85; O 1.72 0.69 2.70; O 2.43 -1.02 -2.22; O 2.12 -2.71 -0.33", "imaginary_wavenumber_cm⁻¹": 121}, "end": {"metals_about_the_emptied_site": "In3"}, "end_over_the_start_eV": {"r²SCAN": 0.35, "HSE06": 0.39, "DD-PBE0": 0.39, "HISS": 0.44, "HSE06, relaxed": 0.37}, "barrier_eV": {"r²SCAN": 0.9, "HSE06": 1.05, "DD-PBE0": 1.03, "HISS": 1.22, "HSE06, relaxed": 1.04}, "barrier's_range_across_methods": {"eV": 0.33, "percent_of_their_mean": 31}, "zero-point_change_eV": -0.05, "rates": {"100 °C": {"prefactor_THz": 38.0, "log10_of_the_rate_per_second": {"r²SCAN": 1.5, "HSE06": -0.6, "DD-PBE0": -0.4, "HISS": -3.0, "HSE06, relaxed": -0.4}, "range_in_decades": 4.4}, "250 °C": {"prefactor_THz": 31.0, "log10_of_the_rate_per_second": {"r²SCAN": 4.9, "HSE06": 3.4, "DD-PBE0": 3.5, "HISS": 1.7, "HSE06, relaxed": 3.5}, "range_in_decades": 3.2}, "400 °C": {"prefactor_THz": 28.0, "log10_of_the_rate_per_second": {"r²SCAN": 6.7, "HSE06": 5.6, "DD-PBE0": 5.7, "HISS": 4.3, "HSE06, relaxed": 5.7}, "range_in_decades": 2.5}}}, {"hop": "the vacancy moves", "saddles_on_the_way": 5, "film's_change": {"furthest_move": "O by 2.45 Å", "move_over_0.5_Å": "31 O and 16 In", "bonds_broken": "24 In–O", "bonds_made": "22 In–O"}, "saddle": {"its_unstable_mode_moves_most": "O", "moving_O's_metals": "In at 2.08 Å (6 O), In at 2.13 Å (5 O), In at 2.22 Å (6 O)", "atoms_within_3.5_Å_of_the_moving_O_xyz": "O 0.00 0.00 0.00; In -0.82 -0.50 1.85; In 0.95 0.26 -1.89; In -2.02 0.33 -0.85; O -0.72 1.57 -2.02; O -2.33 -1.29 0.58; O 2.60 -0.93 0.65; O -2.41 1.31 1.14; O -0.16 -2.55 1.60; In 2.17 0.89 2.05; O 2.87 0.75 -1.30; In -1.33 -2.98 -0.27; O 0.93 -0.29 3.22; O 1.24 -1.57 -2.83", "imaginary_wavenumber_cm⁻¹": 61}, "end": {"metals_about_the_emptied_site": "In4"}, "end_over_the_start_eV": {"r²SCAN": -0.88, "HSE06": -0.85, "DD-PBE0": -0.86, "HISS": -0.87, "HSE06, relaxed": -0.84}, "barrier_eV": {"r²SCAN": 0.9, "HSE06": 1.08, "DD-PBE0": 1.06, "HISS": 1.24, "HSE06, relaxed": 1.1}, "barrier's_range_across_methods": {"eV": 0.34, "percent_of_their_mean": 31}, "zero-point_change_eV": -0.07, "other_saddles_that_slow_it": [{"over_r²SCAN's_highest_eV": {"r²SCAN": -0.11, "HSE06": -0.17, "DD-PBE0": -0.16, "HISS": -0.21}, "imaginary_wavenumber_cm⁻¹": 72, "zero-point_change_eV": -0.05, "prefactor_THz": {"100 °C": 86.0, "250 °C": 71.0, "400 °C": 66.0}}], "rates": {"100 °C": {"prefactor_THz": 370.0, "log10_of_the_rate_per_second": {"r²SCAN": 2.4, "HSE06": 0.0, "DD-PBE0": 0.3, "HISS": -2.1, "HSE06, relaxed": -0.3}, "range_in_decades": 4.5}, "250 °C": {"prefactor_THz": 290.0, "log10_of_the_rate_per_second": {"r²SCAN": 5.7, "HSE06": 4.1, "DD-PBE0": 4.2, "HISS": 2.5, "HSE06, relaxed": 3.8}, "range_in_decades": 3.1}, "400 °C": {"prefactor_THz": 260.0, "log10_of_the_rate_per_second": {"r²SCAN": 7.5, "HSE06": 6.3, "DD-PBE0": 6.4, "HISS": 5.1, "HSE06, relaxed": 6.1}, "range_in_decades": 2.4}}, "notes": ["Its rates count the other saddle given too, while the barrier and the prefactor beside them are those of r²SCAN's highest alone. A height over it is from single points at both saddles, as the search left them, with spin tested only at a narrow gap. Relaxed HSE06 takes HSE06's."]}]}, {"charge": "0", "start": {"vacant_O_site_in_the_perfect_film": {"its_metals_(and_how_many_O_each_has)": "In at 2.06 Å (5 O), In at 2.10 Å (6 O), In at 2.15 Å (6 O)", "Bader_charge_e": -1.27, "electron's_potential_energy_over_the_mean_at_O_eV": 0.2}, "trapped_electrons": {"of_the_highest_filled_level": "In with 5 O has 17% (and gains 0.50 e), In with 5 O has 16% (and gains 0.43 e)", "closest_of_those_metals": "In–In at 2.86 Å, against 3.06 in the perfect film"}}, "search": "16 relaxations at neighbouring places, 16 NEBs and 17 saddles", "ionising": "It can give electrons to the conduction band. In r²SCAN the lowest such way found has its top 0.07 eV over the start. That is only an upper bound, and has no rate, since the band lies well over its true edge at this k-point.", "hops": "None with a converged saddle and its electrons trapped all the way was found within about 3.5 eV, which doesn't show that there is none.", "notes": ["The search went on past any minimum in which its electrons stayed on the same two metals, or in the same lone pair of a Sn, Sb or Ge, and counted that as its own site."]}], "note_on_the_runs": "A run of rough relaxations has up to four, with the time of all and the steps of the longest.", "run_times": ["rough r²SCAN relaxations of a search, in our DFT code, 8 runs (155 atoms): 389 to 1,521 s each on 4 vCPUs (AMD EPYC, Intel Xeon).", "rough r²SCAN bands, with their saddles and descents, in our DFT code, 42 runs (155 atoms): 235 to 4,867 s each on 4 vCPUs (AMD EPYC, Intel Xeon).", "r²SCAN saddle search and single point, in our DFT code, 4 runs (155 atoms): 292 to 1,096 s each on 8 vCPUs (AMD EPYC, Intel Xeon).", "single points in HSE06, DD-PBE0, HISS, with the search for lower states, in our DFT code, 6 runs (155 atoms): 41 to 64 s each on one H100.", "HSE06 saddle search and single point, in our DFT code, 3 runs (155 atoms): 29 to 44 s each on one H100.", "r²SCAN relaxation and single point, in our DFT code, 3 runs (155 atoms): 263 to 760 s each on 8 vCPUs (AMD EPYC, Intel Xeon).", "HSE06 relaxation and single point, in our DFT code, 3 runs (155 atoms): 27 to 30 s each on one H100.", "the whole cell's rough r²SCAN force constants, by finite differences, in our DFT code, 6 runs (155 atoms): 157 to 192 s each on one H100.", "single points in r²SCAN, HSE06, DD-PBE0, HISS, with the search for lower states, in our DFT code, 4 runs (155 atoms): 44 to 54 s each on one H100."]}